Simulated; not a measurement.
{"formula": "Hf2Mn3Ga", "space_group": "P6_3/mmc", "property": "altermagnetism and spin splitting", "method": {"name": "r²SCAN", "program": "dft", "known_error": "Its classing of a given order agreed with a second analysis for all 137 antiferromagnets in our tests, so it is as sure as the calculated order and structure."}, "notes": ["In the calculated order, spins are parallel out to 2.56 Å, and opposed in 2/3 of the Mn–Mn pairs at 2.68 Å. The real crystal's pattern can be another.", "The values leave out spin–orbit coupling.", "The remaining notes are on the crystal's structure and ground state.", "r²SCAN can give a metal moments that are too large, or that the real one lacks, and can choose the wrong order.", "r²SCAN's large moments on Mn made several metals' volumes over 5% too large in our tests."], "caution": "The crystal's structure or ground state is in some doubt; see the notes after the results.", "values": {"is_altermagnet": false, "largest_spin_moment_within_a_sphere_μB": 3.31, "best_other_order_less_best_altermagnet_meV_per_magnetic_atom": -98}, "structure": {"cell": {"a": 5.24, "c": 8.256}, "sites": [["Hf", "4f", "1/3", "2/3", 0.0551], ["Mn", "6h", 0.8295, 0.659, 0.25], ["Ga", "2a", 0, 0, 0]], "relaxed_in": "r²SCAN", "starting_structure": "a guess, made by putting other elements into a structure that a learned potential had relaxed, and scaling its cell"}, "ground_state": {"method": "r²SCAN", "program": "dft", "energy_above_hull_meV_per_atom": 0, "magnetic_order": "antiferromagnetic"}, "notes_on_the_results": {"notes": ["It isn't an altermagnet, since a translation takes one spin's atoms to the other's, which makes the two spins' bands the same at every k-point. Of the orders that were searched, the best altermagnet lies 98 meV per Mn higher. That compares the best order of each sort on the structure and k-points of the search's rougher runs, and so leaves out what each gains by relaxing.", "The remaining notes are on the crystal's structure and ground state.", "In its magnetic order, a distortion shifts atoms by up to 0.05 Å, which is averaged out in the structure that is given."]}}